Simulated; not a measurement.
{"formula": "Ag2MnP2S6", "space_group": "C2/c", "property": "Bader charges", "method": {"name": "r²SCAN+rVV10, with Bader's analysis of the density", "program": "our DFT code", "known_error": "In our tests on over 100 crystals, our DFT code's and VASP's mean charges of an element differed by 0.01 e in the median, and by about 0.3 e at most, in perchlorates, where our DFT code's match a calculation with all the electrons."}, "notes": ["A Bader charge is not an oxidation state: in a salt it's usually smaller, and in an alloy it also counts how the atoms share the space.", "Our own script averages the atoms' charges, and gives any maximum of the density on a bond between two like atoms of a non-metal or metalloid to those atoms.", "The remaining notes are on the crystal's structure and ground state.", "Without a U, the gap in r²SCAN+rVV10 of a compound with moments on an open d shell can be several times too narrow.", "r²SCAN+rVV10 can choose the wrong magnetic order, or give one to a crystal that really has none."], "values": {"mean_charges_e": {"Ag": 0.43, "Mn": 1.28, "P": 1.24, "S": -0.77}, "mean_basin_volumes_Å3": {"Ag": 21.1, "Mn": 11.9, "P": 11.3, "S": 25.0}}, "structure": {"cell": {"a": 6.319, "b": 10.925, "c": 13.271, "beta": 98.62}, "sites": [["Ag", "8f", 0.0413, 0.082, 0.3657], ["Mn", "4e", 0, 0.4176, 0.25], ["P", "8f", 0.0301, 0.2507, 0.8355], ["S", "8f", 0.064, 0.4179, 0.62], ["S", "8f", 0.1505, 0.1127, 0.6179], ["S", "8f", 0.1506, 0.2777, 0.1231]], "relaxed_in": "r²SCAN+rVV10", "starting_structure": "a guess, made by putting other elements into another crystal's structure, and relaxing or resizing it with learned potentials"}, "ground_state": {"method": "r²SCAN+rVV10", "program": "our DFT code", "energy_above_hull_meV_per_atom": 0, "magnetic_order": "antiferromagnetic"}, "run_times": {"this_property": ["Our DFT code, r²SCAN+rVV10 single point with Bader charges (44 atoms, 48 k-points, spin-polarised): 93 s on 16 vCPUs (AMD EPYC)."]}}